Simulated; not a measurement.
{"formula": "Y3Al5", "space_group": "Pnma", "property": "plasma frequency and Fermi velocity", "method": {"name": "r²SCAN", "program": "The DFT code and BoltzTraP2 26.3.1", "known_error": "In our tests on 28 metals, its plasma frequencies missed the measured ones by 13% in the median and were mostly too high, most of all in the magnets Fe and FeSn, at 1.7 and 2.6 times the measured."}, "notes": ["BoltzTraP2 interpolated the bands from 2520 irreducible k-points. The sums over the Fermi surface are at 300 K, without spin–orbit coupling. The plasma frequency is Drude's, unscreened. All electrons are taken to have one mean free path λ, which isn't calculated. Correlations that make electrons heavier are left out."], "structure": {"cell": {"a": 11.582, "b": 9.901, "c": 6.16}, "sites": [["Y", "4c", 0.0712, 0.25, 0.1544], ["Y", "8d", 0.1466, 0.5081, 0.6101], ["Al", "4c", 0.0049, 0.25, 0.6388], ["Al", "4c", 0.2579, 0.25, 0.828], ["Al", "4c", 0.2986, 0.25, 0.4002], ["Al", "8d", 0.0906, 0.5554, 0.1211]], "relaxed_in": "r²SCAN", "starting_structure": "a guess, made by putting other elements into a known structure and scaling its cell"}, "values": {"plasma_frequency_eV": 2.38, "rms_fermi_velocity_1e5_m_per_s": 3.02, "resistivity_times_mean_free_path_1e-16_ohm_m2": 28.5, "lowest_plasma_frequency_eV": 2.23, "highest_plasma_frequency_eV": 2.47, "resistivity_times_mean_free_path_along_best_axis_1e-16_ohm_m2": 26.5, "resistivity_times_mean_free_path_along_worst_axis_1e-16_ohm_m2": 31.2}, "ground_state": {"method": "r²SCAN", "program": "dft", "energy_above_hull_meV_per_atom": 48, "magnetic_order": "none"}, "notes_on_the_results": {"notes": ["The plasma frequency is 2.47 eV along b, 2.42 along c and 2.23 along a, with a root mean square of 2.38. On their own k-mesh, these sums have 0.52 states per eV and atom at the Fermi level.", "The resistivity times λ is 26.5 × 10⁻¹⁶ Ω m² along b, 28.2 along c and 31.2 along a, with a harmonic mean of 28.5."]}, "run_times": {"this_property": ["r²SCAN single point with band energies, 13 runs (32 atoms, 72 k-points): from 26 s (bands at 28 k-points) to 3.9 min (bands at 840 k-points) on 16 vCPUs, summing to 21 min.", "BoltzTraP2, band interpolation and Boltzmann transport, 6 runs (32 atoms, 12 bands): from 2 s (360 irreducible k-points) to 42 s (2,520 irreducible k-points) on 4 vCPUs (AMD EPYC), summing to 60 s.", "Together these used 5.7 vCPU-hours."]}}